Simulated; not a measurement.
{"reaction": "IrCl(CO)3 + Al(CH3)3 → Ir(CH3)(CO)3 + Al(CH3)2Cl", "what": "Exchange of ligands in the gas: Cl on Ir changes places with CH3 on the Al of Al(CH3)3.", "about": "One reaction of two uncharged molecules in the gas. The first is a precursor for atomic layer or chemical vapour deposition, a fragment of one or the product of its earlier exchanges, and the other a co-reactant, etchant, by-product or radical that it may meet. Such reactions run where doses overlap, and are only analogues of those on a surface. The reaction was listed by rule, so the same pair may react faster in another way, and its molecules may never have been made. Each is taken as a monomer, though some, such as BH3 and many of Al's, dimerise. Formulas show which atoms are joined, and no multiple bonds.", "method": {"program": "PySCF 2.15.1, in Gaussian basis sets with density fitting. Elements beyond Kr have scalar-relativistic core potentials, and lighter ones no relativity.", "search": "The learned potential OrbMol-v2 searched each molecule's shapes, conformers and spins. It sought the path from random guesses with the bonds half made, and by drawing the free molecules together, and followed each saddle down on both sides. Isomers of one complex are taken to interconvert freely.", "structures": "The lowest few forms of each molecule and the lowest path's saddles were relaxed in ωB97X-D3(BJ), in def2-TZVP with def2-SVP on C and H. So were that path's intermediates, and the reactants' complex and the deepest one where the potential binds them by over 34 kJ/mol, in one whole spin. That functional also gave the harmonic vibrations (by finite differences), the dipoles, the Mayer bond orders and the Hirshfeld charges, whose free atoms are spherical, spin-restricted Hartree–Fock ones.", "energies": "Single points on those structures in def2-TZVPD, with no counterpoise correction. ωB97M-V is the main method, and each molecule has the spin that is lowest in it. Open shells are unrestricted, and so is a singlet saddle, pair's complex or molecule with a partly filled d shell, where ωB97X-D3(BJ) finds that lower. Those states were tested for stability only in that functional, from which the others start. The d⁰ molecules of Cr, Ru and Os were tested too, unless a doubt says otherwise, but are taken as open shells only where all four functionals prefer that by 8 kJ/mol or more, since exact exchange favours it. Other singlet molecules are restricted and untested. r²SCAN has no exact exchange, and usually puts barriers too low. Spin–orbit coupling is left out, but for the levels of free O, OH and halogen atoms, which are from separate first-order PBE0 runs in our DFT code.", "CCSD(T)": "On restricted Hartree–Fock orbitals with a frozen core, in def2-TZVPP, plus MP2's change on going to def2-QZVPP. It isn't extrapolated to a complete basis. Transition metals' outer s and p shells, and the d shells of Ga to Br and In to I, are correlated in these valence bases with no counterpoise correction, which overbinds their saddles and complexes (by up to 26 kJ/mol, or 39%, in a few tests in MP2).", "thermal_terms": "Ideal gases at 1 bar, of rigid rotors with unscaled harmonic vibrations, each in one conformer. The entropy of modes under about 100 cm⁻¹ is damped by Grimme's formula. All the methods share these terms."}, "known_errors": ["Against measurements on small molecules, ωB97M-V missed three of our five marks. Its reaction enthalpies are off by 7 kJ/mol on average (8%) in 27 cases with no transition metal, which passed, and by 20 (24%) in 14 with one, which missed. Its 16 rates of abstraction are off threefold on average, which passed. Its 12 other rates are off twentyfold, and their changes between like cases by 106%, which missed. The worst are its only two of transition metals: Ti(NMe2)4 with NH3 is ten million times too slow, for no known reason, and Fe(CO)4 with H2, which changes spin, 20,000 times too fast. Its 20 activation energies are off by 7 kJ/mol (42%), which missed. In that order CCSD(T), which lacks that Ti case, is off by 6%, 16%, elevenfold, eightfold and 21%. Four more cases have no calculated rate. Nearly all the rates are of silanes and germanes, and none is of Mo, W, Ru, Rh or Ir, nor of an exchange between centres, a silylation, an addition to an oxo or a transfer of O.", "In 47 random cases with a rate, most of them small, a separate search from other random starts gave one over ten times higher in 1 (2%), by 300,000 times, and over ten times lower in 2.", "DFT refines only the potential's lowest saddle for a stage, unless that fails. "], "molecules": {"IrCl(CO)3": {"spin": "singlet", "reacting_bonds": ["Ir–Cl 2.33 Å, order 0.75"], "charges_e": ["Ir -0.00"], "dipole_D": 2.78, "symmetry_number": 2}, "Al(CH3)3": {"spin": "singlet", "reacting_bonds": ["Al–C 1.96 Å, order 1.05"], "dipole_D": 0.01, "symmetry_number": 6}, "Ir(CH3)(CO)3": {"spin": "singlet", "reacting_bonds": ["Ir–C 2.14 Å, order 0.82"], "charges_e": ["Ir -0.03"], "dipole_D": 0.14, "symmetry_number": 2}, "Al(CH3)2Cl": {"spin": "singlet", "reacting_bonds": ["Al–Cl 2.11 Å, order 1.14"], "charges_e": ["Al +0.58"], "dipole_D": 2.18, "symmetry_number": 2}}, "reaction_enthalpy_at_298_K_kJ_mol": {"ωB97M-V": -52.7, "PW6B95-D3(BJ)": -53.2, "PBE0-D3(BJ)": -54.9, "r²SCAN-D4": -56.9, "CCSD(T)": -57.1, "range": "4.4 kJ/mol, 8% of their mean size", "signs": "agree"}, "of_which_zero_point_kJ_mol": 3.4, "reaction_entropy_at_298_K_J_mol_K": 9.1, "ωB97M-V_reaction_free_energy_at_1_bar_kJ_mol": {"100 °C": -56.2, "200 °C": -57.1, "300 °C": -58.0, "400 °C": -58.9}, "paths": [{"whole_spin": "singlet", "tries": 128, "path": "The lowest found, which DFT didn't confirm whole, so it has no rate. A lower one may exist.", "stages": [{"no_saddle_in_DFT": "The potential has one between the reactants' complex and the products' complex. DFT converged one from it, but its descents didn't reach those minima.", "electronic_energy_of_the_potentials_saddle_over_the_free_reactants_kJ_mol": {"ωB97M-V": -35.8, "PW6B95-D3(BJ)": -34.0, "PBE0-D3(BJ)": -36.2, "r²SCAN-D4": -35.9, "range": "2.2 kJ/mol, 6% of their mean size", "signs": "agree"}}], "lowest_complexes_found": [{"what": "the products' complex", "enthalpy_over_the_free_reactants_at_298_K_kJ_mol": {"ωB97M-V": -123.2, "PW6B95-D3(BJ)": -122.6, "PBE0-D3(BJ)": -123.9, "r²SCAN-D4": -126.6, "range": "4.0 kJ/mol, 3% of their mean size", "signs": "agree"}, "entropy_at_298_K_J_mol_K": -180.1, "parting": ["Ir–Cl 3.64 Å, order 0.03", "Al–C 3.62 Å, order 0.00"], "forming": ["Ir–C 2.12 Å, order 0.87", "Al–Cl 2.17 Å, order 1.00"], "other_bonds_between_the_two": ["Ir–Al 2.60 Å, order 0.52"], "charge_on_the_first_reactants_atoms_e": 0.17}, {"what": "the reactants' complex", "enthalpy_over_the_free_reactants_at_298_K_kJ_mol": {"ωB97M-V": -56.2, "PW6B95-D3(BJ)": -56.0, "PBE0-D3(BJ)": -51.7, "r²SCAN-D4": -50.8, "range": "5.4 kJ/mol, 10% of their mean size", "signs": "agree"}, "entropy_at_298_K_J_mol_K": -178.6, "parting": ["Ir–Cl 2.36 Å, order 0.57", "Al–C 1.98 Å, order 1.01"], "forming": ["Ir–C 3.54 Å, order 0.00", "Al–Cl 2.47 Å, order 0.41"], "charge_on_the_first_reactants_atoms_e": 0.32}]}], "run_times": ["search over shapes, conformers and spins, with the learned potential OrbMol-v2, 4 runs (8 to 13 atoms): 26 to 43 s each on 4 vCPUs (AMD EPYC).", "ωB97X-D3(BJ) relaxations and vibrations, and single points in four functionals, in PySCF (8 atoms): 3,676 s on 16 vCPUs (Intel Xeon).", "ωB97X-D3(BJ) relaxations and vibrations, and single points in four functionals, in PySCF, 2 runs (10 to 13 atoms): 141 to 320 s each on 4 vCPUs (AMD EPYC).", "ωB97X-D3(BJ) relaxations and vibrations, and single points in four functionals, in PySCF (11 atoms): 665 s on 8 vCPUs (AMD EPYC).", "search for a reaction's path, with the learned potential OrbMol-v2, 2 runs (21 atoms): 654 to 896 s each on 16 vCPUs (AMD EPYC).", "ωB97X-D3(BJ) saddle search and vibrations, and single points in four functionals, in PySCF (21 atoms): 10,486 s on 16 vCPUs (Intel Xeon).", "ωB97X-D3(BJ) relaxation of a complex, its vibrations, and single points in four functionals, in PySCF, 2 runs (21 atoms): 2,787 to 3,779 s each on 16 vCPUs (AMD EPYC, Intel Xeon).", "CCSD(T) in a triple-zeta basis, and MP2 in that and a quadruple-zeta one, in PySCF, 2 runs (8 to 11 atoms): 1,254 to 1,770 s each on 16 vCPUs (AMD EPYC).", "CCSD(T) in a triple-zeta basis, and MP2 in that and a quadruple-zeta one, in PySCF, 2 runs (10 to 13 atoms): 167 to 398 s each on 8 vCPUs (AMD EPYC)."]}